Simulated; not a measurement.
{"formula": "Sr5P9", "space_group": "Fdd2", "property": "Bader charges", "method": {"name": "r²SCAN, with Bader's analysis of the density", "program": "our DFT code", "known_error": "In our tests on over 100 crystals, our DFT code's and VASP's mean charges of an element differed by 0.01 e in the median, and by about 0.3 e at most, in perchlorates, where our DFT code's match a calculation with all the electrons."}, "notes": ["Sites are numbered by element in the order of the structure's list, and are given only where an element's atoms differ by 0.05 e or more.", "A Bader charge is not an oxidation state: in a salt it's usually smaller, and in an alloy it also counts how the atoms share the space.", "Our own script averages the atoms' charges, and gives any maximum of the density on a bond between two like atoms of a non-metal or metalloid to those atoms.", "Electrons between the atoms, as in an electride, count as an atom's unless the density has a maximum there."], "structure": {"cell": {"a": 15.141, "b": 18.217, "c": 9.983}, "sites": [["Sr", "8a", 0, 0, 0], ["Sr", "16b", 0.0151, 0.1093, 0.3614], ["Sr", "16b", 0.0188, 0.1858, 0.7728], ["P", "8a", 0, 0, 0.5965], ["P", "16b", 0.0364, 0.3263, 0.5944], ["P", "16b", 0.1069, 0.2394, 0.4895], ["P", "16b", 0.1062, 0.1753, 0.056], ["P", "16b", 0.1119, 0.0332, 0.7217]], "relaxed_in": "r²SCAN", "starting_structure": "a guess, made by putting other elements into another crystal's structure, and relaxing or resizing it with learned potentials"}, "values": {"mean_charges_e": {"Sr": 1.45, "P": -0.81}, "charges_of_unlike_sites_e": {"P1": -0.66, "P2": -0.75, "P3": -1.19, "P4": -0.66, "P5": -0.7}, "mean_basin_volumes_Å3": {"Sr": 19.6, "P": 27.4}}, "ground_state": {"method": "r²SCAN", "program": "our DFT code", "energy_above_hull_meV_per_atom": 29, "magnetic_order": "none"}, "notes_on_the_results": {"notes": ["The remaining notes are on the crystal's structure and ground state.", "The ground state's Fermi level lies about 0.5 eV below a gap of about 0.4 eV, with 2 holes between them for every 28 atoms."]}, "run_times": {"this_property": ["Our DFT code, r²SCAN single point with Bader charges (28 atoms, 189 k-points): 60 s on 16 vCPUs (AMD EPYC)."]}}